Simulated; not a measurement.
{"film": "amorphous In–Ga–Zn oxide (In:Ga:Zn = 2:1:2)", "defect": "one F in place of an O", "series": "F atoms in place of O in amorphous In–Ga–Zn oxide (In:Ga:Zn = 2:1:2), from site to site", "method": "Plane-wave PAW DFT in our DFT code, at the one k-point (¼, ¼, ¼) and at the film's own fixed lattice. r²SCAN found the structures, with the middle of a smooth cutoff at 330 eV in the searches and then at 540 eV. HSE06, DD-PBE0 and HISS are single points at those structures, at 510 eV. DD-PBE0 has 1/ε∞ = 0.265 of exact exchange, by the film's calculated ε∞, and HISS is a double range-separated hybrid. An even number of electrons was relaxed without spin, and then tested for a lower magnetic state in r²SCAN, but not in the hybrids. \"HSE06, relaxed\" is no single point, but has each structure converged again in HSE06. At each charge DFT relaxed starting structures about the site. Where a first round of those gave a form of the wanted sort, with an even number of electrons, a learned potential proposed more. The lowest form of that sort was taken, which needn't be the lowest in the cell. Where hops were searched, it then settled, step by step, into any lower minimum that it reaches with its charge kept, either over less than 0.2 eV or, if that minimum is no hop away, by a way no higher than its lowest hop. The film wasn't annealed about it. At +1 it's the ion F⁻ at the chosen O's site, or within 2.5 Å of it. At −1, r²SCAN searched for a form that traps two further electrons on metals, of which one lies within 4.2 Å of that site or of the ion. Where there is none, or the level (+1/−1) lies over the conduction edge, it's a shallow donor as far as this search shows, and any such trap is at most metastable. Its starts had the ion at or beside its site, so that form and level are for an ion that has had no time to diffuse away. Parting into a neutral vacancy and a distant ion is often lower, and is estimated apart, where both were calculated. That adds the vacancy's formation energy to that of the added ion that is its cell's lowest in r²SCAN, with no interaction or barrier. Charge 0 wasn't searched, since all three traps of one electron that we tested gave it to the band in a larger cell. A hop moves the defect by over 1.5 Å, or changes which anions are bonded to each other. It keeps its charge all the way, and in r²SCAN has a barrier back of at least 0.15 eV. Ways on which the charge leaves for a band weren't aimed at, and don't count. A move of under 2.5 Å counts only if the ion both loses a metal and gains one. Changing places with an O was hardly searched. A hop may only cross the void that it's in, and leaving that can take several times as much, so the lowest doesn't show how mobile it is. Its hops were aimed at places between the film's atoms. Most leave its own site vacant, though an O may move in. Those by way of a second vacancy, which may be far lower, weren't searched. A hop's barrier is r²SCAN's highest saddle over the start, with no zero-point energy or correction for images. Where it has several, those within 0.1 eV of that one were tested too, and some lower ones, as where its prefactor is large. Its rate adds the waiting time over any of them that lengthens the wait by a quarter or more in some method. An untested one may still be the slowest. A rate is along that one way, and counts no time in any minimum but the start. A hop's end may fall further. A single hop may be undone, so these aren't the activation energies of diffusion. Climbing-image nudged elastic bands (NEBs) ran towards the likeliest neighbouring minima. A saddle was sought at each hump, and any that converged was relaxed down both sides, until saddles, or NEBs with no hump, joined the two ends, or a few rounds had run. The lowest hops found are given, with each sort of end in turn. Rates are from harmonic transition-state theory with quantum modes and no thermal expansion, times Skodje and Truhlar's tunnelling factor for a parabolic barrier. A prefactor is one saddle's rate divided by exp(−barrier/kT), so it includes the zero-point energy, which the barrier leaves out. Every method's rate has r²SCAN's prefactor, in which any other mode within 15 cm⁻¹ of zero counts as 15. The modes are the whole cell's, at the lower cutoff. Structures and charges are r²SCAN's. A way that was still unjoined after a few rounds of NEBs was dropped, unless those put it under every joined hop, in which case more were run. In, Ga and Zn count as bonded to O, F or N within 2.65, 2.35 and 2.5 Å, and to Cl within 0.35 more. Two anions are bonded within 2.1 Å, or 2.3 with Cl. A metal's count of O leaves out an added O₂. Its bond to O is broken or made if it passes that length by 0.15 Å on both sides.", "film's_making": "The film is modelled by 7 cubic, periodic and stoichiometric cells of 161 atoms, with no surface and no hydrogen of their own. A learned potential cooled each from a melt, at 10 K/ps from 1,900 to 700 K, at no pressure. 1 more of this film's cells was dropped for beginning to crystallise. r²SCAN relaxed the cells to zero pressure, though a cube keeps a shear stress of about 1 GPa, and aged them: it put a vacancy (neutral, and +2) or a proton at each O, or a hydride beside each metal atom, relaxed, undid that and relaxed again, and kept any form that was over 0.04 eV lower with no O–O or metal–metal bond. A wider search can still find lower ones. A sputtered or ALD film isn't made so, and its structure may differ.", "known_errors": "At 14 sites of seven such defects in two compositions, r²SCAN's search was repeated with about twice the starts and paths. Two, of F and Cl in an O's place, found lower starts and hadn't ended. Of the others' 14 lowest barriers, eight stayed within 0.05 eV, and six fell, by 3 to 23%, so a lower hop is often missed. Converged again in cells four times as large, in r²SCAN at the lower cutoff, 13 barriers moved by 0.06 eV (root mean square; 4% of their mean), and one of them by about 20%. Another, which moves 26 atoms, didn't converge there. At the same structures, 94 r²SCAN barriers, none of them O₂'s, differed in VASP by 0.05 eV (root mean square; 4% of their mean), and the oxide ion's by 9%. Against the RPA at the same structures, 131 barriers of F, Cl, N₂ and the oxide ion differed by 8% in r²SCAN, 4% in HSE06, 5% in DD-PBE0 and 14% in HISS (root mean squares, over their mean of 1.3 eV). These defects' prefactors weren't tested, and nor was the harmonic approximation.", "lab_check": "We know of no measured barrier or rate that is surely this defect's, so these values are unchecked.", "cell": {"atoms": "In28 Ga14 Zn28 O91", "side_Å": 12.82, "film's_density_g/cm³": 6.03}, "site": "cell 6, site 87 (In3Zn), an O that was chosen at random, apart from its cell's others", "charges": [{"charge": "+1", "start": {"it_is": "a fluoride ion", "its_anions": [{"atom": "F", "its_metals_(and_how_many_O_each_has)": "In at 2.15 Å (4 O), Zn at 2.21 Å (3 O), In at 2.32 Å (5 O), In at 2.58 Å (5 O)", "Bader_charge_e": -0.81}]}, "search": "18 relaxations at neighbouring places, 18 NEBs and 19 saddles, some of which may be the same", "hops": [{"hop": "F moves to another place", "its_move_Å": 3.57, "its_metals": {"kept": "none", "lost": "In3Zn", "gained": "In2Zn"}, "from_its_site_at_the_start_and_the_end_Å": [0.2, 3.7], "an_O_ends_within_1_Å_of_where_it_was": true, "saddles_on_the_way": 3, "film's_change": {"furthest_move": "O by 3.64 Å", "move_over_0.5_Å": "9 O, 1 F, 3 Zn and 3 In", "bonds_broken": "4 In–O, 2 Ga–O and 2 Zn–O", "bonds_made": "6 In–O, 1 Ga–O and 4 Zn–O"}, "saddle": {"its_unstable_mode_moves_most": "O", "its_anions": [{"atom": "F", "its_metals_(and_how_many_O_each_has)": "Zn at 1.94 Å (3 O), In at 2.16 Å (4 O), In at 2.54 Å (5 O)", "Bader_charge_e": -0.8}], "moving_O's_metals": "Zn at 1.96 Å (5 O), In at 2.07 Å (4 O), In at 2.26 Å (6 O)", "atoms_within_3.5_Å_of_the_moving_O_xyz": "O 0.00 0.00 0.00; Zn -0.35 -1.87 -0.45; In 1.76 1.04 0.32; In -1.86 0.91 0.89; F 0.46 1.61 1.95; O -2.44 -0.91 -0.48; In -1.87 0.26 -2.11; In 0.27 -0.78 2.77; O -0.12 -2.54 1.45; O 1.23 2.48 -1.13; O -1.81 2.19 -0.95; O -1.75 -0.30 2.56; O 3.17 -0.48 -0.15; O 1.07 -2.53 -1.69; Zn 2.49 -1.15 -1.85", "imaginary_wavenumber_cm⁻¹": 90}, "end": {"it_is": "a fluoride ion", "its_anions": [{"atom": "F", "its_metals_(and_how_many_O_each_has)": "In at 2.16 Å (5 O), In at 2.18 Å (4 O), Zn at 2.20 Å (4 O)", "Bader_charge_e": -0.8}]}, "end_over_the_start_eV": {"r²SCAN": -0.46, "HSE06": -0.4, "DD-PBE0": -0.42, "HISS": -0.51, "HSE06, relaxed": -0.4}, "barrier_eV": {"r²SCAN": 0.43, "HSE06": 0.51, "DD-PBE0": 0.51, "HISS": 0.57, "HSE06, relaxed": 0.51}, "barrier's_range_across_methods": {"eV": 0.14, "percent_of_their_mean": 28}, "zero-point_change_eV": -0.03, "rates": {"100 °C": {"prefactor_THz": 58.0, "log10_of_the_rate_per_second": {"r²SCAN": 8.0, "HSE06": 6.8, "DD-PBE0": 6.8, "HISS": 6.1, "HSE06, relaxed": 6.9}, "range_in_decades": 1.9}, "250 °C": {"prefactor_THz": 56.0, "log10_of_the_rate_per_second": {"r²SCAN": 9.6, "HSE06": 8.8, "DD-PBE0": 8.8, "HISS": 8.3, "HSE06, relaxed": 8.8}, "range_in_decades": 1.3}, "400 °C": {"prefactor_THz": 54.0, "log10_of_the_rate_per_second": {"r²SCAN": 10.5, "HSE06": 9.9, "DD-PBE0": 9.9, "HISS": 9.5, "HSE06, relaxed": 9.9}, "range_in_decades": 1.0}}, "notes": ["Much of the cell rearranges on the way, so its barrier and prefactor may depend strongly on the cell's size."]}], "barriers_of_the_other_hops_that_were_found,_in_r²SCAN_at_the_lower_cutoff_eV": [1.09, 3.23], "notes": ["r²SCAN's search also met a minimum 1.02 eV under the start, with the defect 3.1 Å away and 3 of the atoms moved by over 0.5 Å."]}], "note_on_the_runs": "A run of rough relaxations has up to four, with the time of all and the steps of the longest.", "run_times": ["rough r²SCAN relaxations of a search, in our DFT code, 5 runs (161 atoms): 502 to 1,323 s each on 4 vCPUs (AMD EPYC, Intel Xeon).", "rough r²SCAN bands, with their saddles and descents, in our DFT code, 18 runs (161 atoms): 241 to 4,715 s each on 4 vCPUs (AMD EPYC, Intel Xeon).", "r²SCAN saddle search and single point, in our DFT code (161 atoms): 284 s on 8 vCPUs (AMD EPYC).", "single points in HSE06, DD-PBE0, HISS, with the search for lower states, in our DFT code, 2 runs (161 atoms): 42 to 44 s each on one H100.", "HSE06 saddle search and single point, in our DFT code (161 atoms): 29 s on one H100.", "r²SCAN relaxation and single point, in our DFT code (161 atoms): 241 s on 8 vCPUs (AMD EPYC).", "HSE06 relaxation and single point, in our DFT code (161 atoms): 27 s on one H100.", "the whole cell's rough r²SCAN force constants, by finite differences, in our DFT code, 3 runs (161 atoms): 196 to 202 s each on one H100.", "single points in r²SCAN, HSE06, DD-PBE0, HISS, with the search for lower states, in our DFT code, 2 runs (161 atoms): 40 s each on one H100."]}